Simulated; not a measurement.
{"series": "Reactions with SiHCl3 in the gas: silylation, by its H–SiCl3, at a precursor's Cl", "what_changes": "the precursor, which may be a fragment of one or the product of its earlier exchanges, and may never have been made", "about": "These values are gathered from the members' own records, and the series may have further members that aren't given here. A pair of members is compared in the methods that have both. The methods disagree on it if two put it in opposite orders, each by more than any stated margin, and it's otherwise too close to tell if one is within that margin. Signs are counted likewise. A percentage is null where the mean size is within the margin. Agreement between methods doesn't show that they're right.", "quantities": [{"quantity": "the reaction's enthalpy at 298 K, in kJ/mol", "methods_and_checks": ["Single points in def2-TZVPD in PySCF, on ωB97X-D3(BJ) structures (or in a few cases ωB97X-V's) that the learned potential OrbMol-v2 proposed, with harmonic thermal terms. Each is one reaction of free molecules in the gas, which was listed by rule, and the pair may react faster in another way. Against measurements on small molecules, ωB97M-V missed three of our five marks. Its reaction enthalpies are off by 7 kJ/mol on average (8%) in 27 cases with no transition metal, which passed, and by 20 (24%) in 14 with one, which missed. Its 16 rates of abstraction are off threefold on average, which passed. Its 12 other rates are off twentyfold, and their changes between like cases by 106%, which missed. The worst are its only two of transition metals: Ti(NMe2)4 with NH3 is ten million times too slow, for no known reason, and Fe(CO)4 with H2, which changes spin, 20,000 times too fast. Its 20 activation energies are off by 7 kJ/mol (42%), which missed. In that order CCSD(T), which lacks that Ti case, is off by 6%, 16%, elevenfold, eightfold and 21%. Four more cases have no calculated rate. Nearly all the rates are of silanes and germanes, and none is of Mo, W, Ru, Rh or Ir, nor of an exchange between centres, a silylation, an addition to an oxo or a transfer of O."], "members": [{"member": "Al(CH3)2Cl + SiHCl3 → Al(SiCl3)(CH3)2 + HCl", "ωB97M-V": 162.6, "PW6B95-D3(BJ)": 154.5, "PBE0-D3(BJ)": 146.6, "r²SCAN-D4": 160.2}, {"member": "AlCl3 + SiHCl3 → Al(SiCl3)Cl2 + HCl", "ωB97M-V": 149.8, "PW6B95-D3(BJ)": 140.8, "PBE0-D3(BJ)": 133.0, "r²SCAN-D4": 147.1}, {"member": "BCl3 + SiHCl3 → BCl2SiCl3 + HCl", "ωB97M-V": 90.4, "PW6B95-D3(BJ)": 88.3, "PBE0-D3(BJ)": 82.7, "r²SCAN-D4": 89.4}, {"member": "Co(tmeda)Cl2 + SiHCl3 → Co(SiCl3)(tmeda)Cl + HCl (tmeda is tetramethylethylenediamine, C6H16N2) (Co(tmeda)Cl2 as a quartet) (Co(SiCl3)(tmeda)Cl as a quartet)", "ωB97M-V": 99.0, "PW6B95-D3(BJ)": 96.6, "PBE0-D3(BJ)": 90.0, "r²SCAN-D4": 91.9}, {"member": "CoCl2 + SiHCl3 → Co(SiCl3)Cl + HCl (CoCl2 as a quartet) (Co(SiCl3)Cl as a quartet)", "note": "Its own record has doubts.", "ωB97M-V": 137.7, "PW6B95-D3(BJ)": 132.1, "PBE0-D3(BJ)": 123.7, "r²SCAN-D4": 139.5}, {"member": "CrO2Cl2 + SiHCl3 → CrO2(SiCl3)Cl + HCl", "note": "Its own record has doubts.", "ωB97M-V": 31.3, "PW6B95-D3(BJ)": 44.4, "PBE0-D3(BJ)": 44.9, "r²SCAN-D4": 73.9}, {"member": "CuCl + SiHCl3 → Cu(SiCl3) + HCl", "ωB97M-V": 52.6, "PW6B95-D3(BJ)": 45.7, "PBE0-D3(BJ)": 41.9, "r²SCAN-D4": 39.6}, {"member": "GeCl4 + SiHCl3 → GeCl3SiCl3 + HCl", "ωB97M-V": 48.4, "PW6B95-D3(BJ)": 44.0, "PBE0-D3(BJ)": 38.0, "r²SCAN-D4": 45.3}, {"member": "HfCl4 + SiHCl3 → Hf(SiCl3)Cl3 + HCl", "note": "Its own record has doubts.", "ωB97M-V": 193.3, "PW6B95-D3(BJ)": 185.3, "PBE0-D3(BJ)": 184.3, "r²SCAN-D4": 196.8}, {"member": "InCl3 + SiHCl3 → In(SiCl3)Cl2 + HCl", "ωB97M-V": 69.2, "PW6B95-D3(BJ)": 64.6, "PBE0-D3(BJ)": 59.3, "r²SCAN-D4": 67.1}, {"member": "IrCl(CO)3 + SiHCl3 → Ir(SiCl3)(CO)3 + HCl", "ωB97M-V": 13.8, "PW6B95-D3(BJ)": 16.6, "PBE0-D3(BJ)": 11.1, "r²SCAN-D4": 21.9}, {"member": "IrCl3 + SiHCl3 → Ir(SiCl3)Cl2 + HCl (IrCl3 as a triplet) (Ir(SiCl3)Cl2 as a triplet)", "note": "Its own record has doubts.", "ωB97M-V": -89.6, "PW6B95-D3(BJ)": -84.4, "PBE0-D3(BJ)": -86.7, "r²SCAN-D4": -79.8}, {"member": "MoCl4 + SiHCl3 → Mo(SiCl3)Cl3 + HCl (MoCl4 as a triplet) (Mo(SiCl3)Cl3 as a triplet)", "ωB97M-V": 67.1, "PW6B95-D3(BJ)": 70.2, "PBE0-D3(BJ)": 63.9, "r²SCAN-D4": 77.7}, {"member": "MoCl5 + SiHCl3 → Mo(SiCl3)Cl4 + HCl", "note": "Its own record has doubts.", "ωB97M-V": 37.1, "PW6B95-D3(BJ)": 38.8, "PBE0-D3(BJ)": 40.1, "r²SCAN-D4": 62.3}, {"member": "MoO2Cl2 + SiHCl3 → MoO2(SiCl3)Cl + HCl", "note": "Its own record has doubts.", "ωB97M-V": 112.3, "PW6B95-D3(BJ)": 113.1, "PBE0-D3(BJ)": 109.2, "r²SCAN-D4": 126.1}, {"member": "MoOCl3 + SiHCl3 → MoO(SiCl3)Cl2 + HCl", "ωB97M-V": 55.0, "PW6B95-D3(BJ)": 57.5, "PBE0-D3(BJ)": 52.3, "r²SCAN-D4": 68.0}, {"member": "MoOCl4 + SiHCl3 → MoO(SiCl3)Cl3 + HCl", "ωB97M-V": 26.3, "PW6B95-D3(BJ)": 33.8, "PBE0-D3(BJ)": 31.6, "r²SCAN-D4": 57.3}, {"member": "NbCl5 + SiHCl3 → Nb(SiCl3)Cl4 + HCl", "ωB97M-V": 89.5, "PW6B95-D3(BJ)": 88.6, "PBE0-D3(BJ)": 87.9, "r²SCAN-D4": 107.8}, {"member": "Ni(tmeda)Cl2 + SiHCl3 → Ni(SiCl3)(tmeda)Cl + HCl (tmeda is tetramethylethylenediamine, C6H16N2) (Ni(tmeda)Cl2 as a triplet) (Ni(SiCl3)(tmeda)Cl as a triplet)", "note": "Its own record has doubts.", "ωB97M-V": 91.0, "PW6B95-D3(BJ)": 86.2, "PBE0-D3(BJ)": 81.8, "r²SCAN-D4": 82.9}, {"member": "NiCl2 + SiHCl3 → Ni(SiCl3)Cl + HCl (NiCl2 as a triplet)", "note": "Its own record has doubts.", "ωB97M-V": 99.6, "PW6B95-D3(BJ)": 93.8, "PBE0-D3(BJ)": 99.2, "r²SCAN-D4": 78.3}, {"member": "PtCl2(CO)2 + SiHCl3 → Pt(SiCl3)Cl(CO)2 + HCl", "note": "Its own record has doubts.", "ωB97M-V": -39.3, "PW6B95-D3(BJ)": -31.9, "PBE0-D3(BJ)": -34.1, "r²SCAN-D4": -20.1}, {"member": "ReCl5 + SiHCl3 → Re(SiCl3)Cl4 + HCl (ReCl5 as a triplet) (Re(SiCl3)Cl4 as a triplet)", "note": "Its own record has doubts.", "ωB97M-V": 42.1, "PW6B95-D3(BJ)": 40.5, "PBE0-D3(BJ)": 42.1, "r²SCAN-D4": 57.3}, {"member": "RhCl(CO)2 + SiHCl3 → Rh(SiCl3)(CO)2 + HCl", "note": "Its own record has doubts.", "ωB97M-V": 5.6, "PW6B95-D3(BJ)": 5.8, "PBE0-D3(BJ)": 7.6, "r²SCAN-D4": 16.5}, {"member": "RhCl(PF3)2 + SiHCl3 → Rh(SiCl3)(PF3)2 + HCl", "note": "Its own record has doubts.", "ωB97M-V": 1.2, "PW6B95-D3(BJ)": -1.0, "PBE0-D3(BJ)": -1.3, "r²SCAN-D4": 11.3}, {"member": "RhCl3 + SiHCl3 → Rh(SiCl3)Cl2 + HCl", "note": "Its own record has doubts.", "ωB97M-V": -90.1, "PW6B95-D3(BJ)": -84.9, "PBE0-D3(BJ)": -87.9, "r²SCAN-D4": -75.8}, {"member": "RuCl4 + SiHCl3 → Ru(SiCl3)Cl3 + HCl", "note": "Its own record has doubts.", "ωB97M-V": -48.6, "PW6B95-D3(BJ)": -46.5, "PBE0-D3(BJ)": -52.5, "r²SCAN-D4": -40.1}, {"member": "ScCl3 + SiHCl3 → Sc(SiCl3)Cl2 + HCl", "note": "Its own record has doubts.", "ωB97M-V": 146.5, "PW6B95-D3(BJ)": 140.5, "PBE0-D3(BJ)": 139.4, "r²SCAN-D4": 148.9}, {"member": "SiCl4 + SiHCl3 → Si2Cl6 + HCl", "ωB97M-V": 95.1, "PW6B95-D3(BJ)": 87.1, "PBE0-D3(BJ)": 79.0, "r²SCAN-D4": 89.3}, {"member": "SiH2Cl2 + SiHCl3 → SiH2ClSiCl3 + HCl", "ωB97M-V": 101.2, "PW6B95-D3(BJ)": 94.3, "PBE0-D3(BJ)": 86.1, "r²SCAN-D4": 95.9}, {"member": "SiHCl3 + SiHCl3 → SiHCl2SiCl3 + HCl", "ωB97M-V": 102.9, "PW6B95-D3(BJ)": 95.4, "PBE0-D3(BJ)": 87.3, "r²SCAN-D4": 97.7}, {"member": "SnCl2 + SiHCl3 → Sn(SiCl3)Cl + HCl", "ωB97M-V": 127.0, "PW6B95-D3(BJ)": 123.2, "PBE0-D3(BJ)": 116.6, "r²SCAN-D4": 130.1}, {"member": "SnCl4 + SiHCl3 → Sn(SiCl3)Cl3 + HCl", "ωB97M-V": 50.5, "PW6B95-D3(BJ)": 45.6, "PBE0-D3(BJ)": 39.6, "r²SCAN-D4": 48.3}, {"member": "TaCl5 + SiHCl3 → Ta(SiCl3)Cl4 + HCl", "note": "Its own record has doubts.", "ωB97M-V": 117.6, "PW6B95-D3(BJ)": 111.3, "PBE0-D3(BJ)": 112.3, "r²SCAN-D4": 128.5}, {"member": "Ti(CH3)Cl3 + SiHCl3 → Ti(SiCl3)(CH3)Cl2 + HCl", "ωB97M-V": 171.5, "PW6B95-D3(BJ)": 172.2, "PBE0-D3(BJ)": 168.1, "r²SCAN-D4": 187.0}, {"member": "TiCl4 + SiHCl3 → Ti(SiCl3)Cl3 + HCl", "ωB97M-V": 145.9, "PW6B95-D3(BJ)": 149.8, "PBE0-D3(BJ)": 146.9, "r²SCAN-D4": 167.5}, {"member": "VCl4 + SiHCl3 → V(SiCl3)Cl3 + HCl", "note": "Its own record has doubts.", "ωB97M-V": 93.5, "PW6B95-D3(BJ)": 100.9, "PBE0-D3(BJ)": 98.7, "r²SCAN-D4": 121.0}, {"member": "VOCl3 + SiHCl3 → VO(SiCl3)Cl2 + HCl", "note": "Its own record has doubts.", "ωB97M-V": 92.0, "PW6B95-D3(BJ)": 101.6, "PBE0-D3(BJ)": 100.8, "r²SCAN-D4": 125.3}, {"member": "WCl5 + SiHCl3 → W(SiCl3)Cl4 + HCl", "note": "Its own record has doubts.", "ωB97M-V": 72.4, "PW6B95-D3(BJ)": 68.9, "PBE0-D3(BJ)": 69.7, "r²SCAN-D4": 86.9}, {"member": "WO2Cl2 + SiHCl3 → WO2(SiCl3)Cl + HCl", "ωB97M-V": 120.5, "PW6B95-D3(BJ)": 119.7, "PBE0-D3(BJ)": 115.6, "r²SCAN-D4": 130.3}, {"member": "WOCl4 + SiHCl3 → WO(SiCl3)Cl3 + HCl", "ωB97M-V": 64.7, "PW6B95-D3(BJ)": 66.7, "PBE0-D3(BJ)": 63.4, "r²SCAN-D4": 82.5}, {"member": "YCl3 + SiHCl3 → Y(SiCl3)Cl2 + HCl", "note": "Its own record has doubts. ", "ωB97M-V": 148.0, "PW6B95-D3(BJ)": 141.5, "PBE0-D3(BJ)": 141.0, "r²SCAN-D4": 151.5}, {"member": "ZnCl2 + SiHCl3 → Zn(SiCl3)Cl + HCl", "ωB97M-V": 88.8, "PW6B95-D3(BJ)": 85.7, "PBE0-D3(BJ)": 80.8, "r²SCAN-D4": 87.3}, {"member": "ZrCl4 + SiHCl3 → Zr(SiCl3)Cl3 + HCl", "note": "Its own record has doubts.", "ωB97M-V": 188.3, "PW6B95-D3(BJ)": 180.6, "PBE0-D3(BJ)": 179.5, "r²SCAN-D4": 192.3}], "agreement": {"margin": 4.0, "all methods": {"on_each_member's_sign": {"agree": 42, "disagree": 0, "too_close_to_tell": 1}, "on_each_pair's_order": {"agree": 804, "disagree": 42, "too_close_to_tell": 57}}, "PW6B95-D3(BJ) against ωB97M-V": {"on_each_member's_sign": {"agree": 42, "disagree": 0, "too_close_to_tell": 1}, "on_each_pair's_order": {"agree": 841, "disagree": 9, "too_close_to_tell": 53}, "mean_difference": -1.31, "mean_absolute_difference_as_percent_of_the_mean_size": 5.3, "mean_absolute_difference_in_changes_between_members_as_percent_of_their_mean_size": 8.4}, "PBE0-D3(BJ) against ωB97M-V": {"on_each_member's_sign": {"agree": 42, "disagree": 0, "too_close_to_tell": 1}, "on_each_pair's_order": {"agree": 832, "disagree": 12, "too_close_to_tell": 59}, "mean_difference": -4.66, "mean_absolute_difference_as_percent_of_the_mean_size": 7.7, "mean_absolute_difference_in_changes_between_members_as_percent_of_their_mean_size": 10.9}, "r²SCAN-D4 against ωB97M-V": {"on_each_member's_sign": {"agree": 42, "disagree": 0, "too_close_to_tell": 1}, "on_each_pair's_order": {"agree": 809, "disagree": 39, "too_close_to_tell": 55}, "mean_difference": 7.88, "mean_absolute_difference_as_percent_of_the_mean_size": 12.9, "mean_absolute_difference_in_changes_between_members_as_percent_of_their_mean_size": 19.6}}}, {"quantity": "the enthalpy of the fastest path's highest saddle over the free reactants at 298 K, in kJ/mol", "methods_and_checks": ["Single points in def2-TZVPD in PySCF, on ωB97X-D3(BJ) structures (or in a few cases ωB97X-V's) that the learned potential OrbMol-v2 proposed, with harmonic thermal terms. Each is one reaction of free molecules in the gas, which was listed by rule, and the pair may react faster in another way. Against measurements on small molecules, ωB97M-V missed three of our five marks. Its reaction enthalpies are off by 7 kJ/mol on average (8%) in 27 cases with no transition metal, which passed, and by 20 (24%) in 14 with one, which missed. Its 16 rates of abstraction are off threefold on average, which passed. Its 12 other rates are off twentyfold, and their changes between like cases by 106%, which missed. The worst are its only two of transition metals: Ti(NMe2)4 with NH3 is ten million times too slow, for no known reason, and Fe(CO)4 with H2, which changes spin, 20,000 times too fast. Its 20 activation energies are off by 7 kJ/mol (42%), which missed. In that order CCSD(T), which lacks that Ti case, is off by 6%, 16%, elevenfold, eightfold and 21%. Four more cases have no calculated rate. Nearly all the rates are of silanes and germanes, and none is of Mo, W, Ru, Rh or Ir, nor of an exchange between centres, a silylation, an addition to an oxo or a transfer of O."], "members": [{"member": "Al(CH3)2Cl + SiHCl3 → Al(SiCl3)(CH3)2 + HCl", "ωB97M-V": 161.2, "PW6B95-D3(BJ)": 146.2, "PBE0-D3(BJ)": 130.1, "r²SCAN-D4": 135.3}, {"member": "AlCl3 + SiHCl3 → Al(SiCl3)Cl2 + HCl", "ωB97M-V": 170.4, "PW6B95-D3(BJ)": 153.5, "PBE0-D3(BJ)": 136.2, "r²SCAN-D4": 140.7}, {"member": "BCl3 + SiHCl3 → BCl2SiCl3 + HCl", "ωB97M-V": 194.7, "PW6B95-D3(BJ)": 184.9, "PBE0-D3(BJ)": 165.8, "r²SCAN-D4": 169.4}, {"member": "Co(tmeda)Cl2 + SiHCl3 → Co(SiCl3)(tmeda)Cl + HCl (tmeda is tetramethylethylenediamine, C6H16N2) (Co(tmeda)Cl2 as a quartet) (Co(SiCl3)(tmeda)Cl as a quartet)", "ωB97M-V": 151.7, "PW6B95-D3(BJ)": 142.4, "PBE0-D3(BJ)": 136.4, "r²SCAN-D4": 136.1}, {"member": "CoCl2 + SiHCl3 → Co(SiCl3)Cl + HCl (CoCl2 as a quartet) (Co(SiCl3)Cl as a quartet)", "note": "Its own record has doubts.", "ωB97M-V": 131.8, "PW6B95-D3(BJ)": 115.0, "PBE0-D3(BJ)": 106.2, "r²SCAN-D4": 96.0}, {"member": "CuCl + SiHCl3 → Cu(SiCl3) + HCl", "ωB97M-V": 85.8, "PW6B95-D3(BJ)": 79.6, "PBE0-D3(BJ)": 76.2, "r²SCAN-D4": 70.2}, {"member": "GeCl4 + SiHCl3 → GeCl3SiCl3 + HCl", "ωB97M-V": 271.1, "PW6B95-D3(BJ)": 252.6, "PBE0-D3(BJ)": 239.7, "r²SCAN-D4": 238.7}, {"member": "HfCl4 + SiHCl3 → Hf(SiCl3)Cl3 + HCl", "note": "Its own record has doubts.", "ωB97M-V": 198.5, "PW6B95-D3(BJ)": 183.4, "PBE0-D3(BJ)": 177.9, "r²SCAN-D4": 184.1}, {"member": "InCl3 + SiHCl3 → In(SiCl3)Cl2 + HCl", "ωB97M-V": 155.1, "PW6B95-D3(BJ)": 142.5, "PBE0-D3(BJ)": 127.5, "r²SCAN-D4": 125.4}, {"member": "IrCl(CO)3 + SiHCl3 → Ir(SiCl3)(CO)3 + HCl", "ωB97M-V": 40.7, "PW6B95-D3(BJ)": 51.3, "PBE0-D3(BJ)": 33.6, "r²SCAN-D4": 37.8}, {"member": "IrCl3 + SiHCl3 → Ir(SiCl3)Cl2 + HCl (IrCl3 as a triplet) (Ir(SiCl3)Cl2 as a triplet)", "note": "Its own record has doubts.", "ωB97M-V": -40.9, "PW6B95-D3(BJ)": -44.2, "PBE0-D3(BJ)": -59.7, "r²SCAN-D4": -64.7}, {"member": "MoCl4 + SiHCl3 → Mo(SiCl3)Cl3 + HCl (MoCl4 as a triplet) (Mo(SiCl3)Cl3 as a triplet)", "ωB97M-V": 159.0, "PW6B95-D3(BJ)": 145.2, "PBE0-D3(BJ)": 132.2, "r²SCAN-D4": 135.0}, {"member": "MoCl5 + SiHCl3 → Mo(SiCl3)Cl4 + HCl", "note": "Its own record has doubts.", "ωB97M-V": 106.1, "PW6B95-D3(BJ)": 97.1, "PBE0-D3(BJ)": 91.0, "r²SCAN-D4": 97.8}, {"member": "MoO2Cl2 + SiHCl3 → MoO2(SiCl3)Cl + HCl", "note": "Its own record has doubts.", "ωB97M-V": 179.7, "PW6B95-D3(BJ)": 169.8, "PBE0-D3(BJ)": 156.8, "r²SCAN-D4": 163.9}, {"member": "MoOCl3 + SiHCl3 → MoO(SiCl3)Cl2 + HCl", "ωB97M-V": 124.4, "PW6B95-D3(BJ)": 115.0, "PBE0-D3(BJ)": 100.2, "r²SCAN-D4": 108.7}, {"member": "MoOCl4 + SiHCl3 → MoO(SiCl3)Cl3 + HCl", "ωB97M-V": 140.9, "PW6B95-D3(BJ)": 128.6, "PBE0-D3(BJ)": 121.0, "r²SCAN-D4": 127.3}, {"member": "NbCl5 + SiHCl3 → Nb(SiCl3)Cl4 + HCl", "ωB97M-V": 133.0, "PW6B95-D3(BJ)": 115.7, "PBE0-D3(BJ)": 110.7, "r²SCAN-D4": 121.7}, {"member": "Ni(tmeda)Cl2 + SiHCl3 → Ni(SiCl3)(tmeda)Cl + HCl (tmeda is tetramethylethylenediamine, C6H16N2) (Ni(tmeda)Cl2 as a triplet) (Ni(SiCl3)(tmeda)Cl as a triplet)", "note": "Its own record has doubts.", "ωB97M-V": 126.1, "PW6B95-D3(BJ)": 113.9, "PBE0-D3(BJ)": 103.7, "r²SCAN-D4": 99.2}, {"member": "NiCl2 + SiHCl3 → Ni(SiCl3)Cl + HCl (NiCl2 as a triplet)", "note": "Its own record has doubts.", "ωB97M-V": 90.7, "PW6B95-D3(BJ)": 84.7, "PBE0-D3(BJ)": 78.1, "r²SCAN-D4": 29.9}, {"member": "PtCl2(CO)2 + SiHCl3 → Pt(SiCl3)Cl(CO)2 + HCl", "note": "Its own record has doubts.", "ωB97M-V": 121.6, "PW6B95-D3(BJ)": 124.6, "PBE0-D3(BJ)": 114.8, "r²SCAN-D4": 116.8}, {"member": "ReCl5 + SiHCl3 → Re(SiCl3)Cl4 + HCl (ReCl5 as a triplet) (Re(SiCl3)Cl4 as a triplet)", "note": "Its own record has doubts.", "ωB97M-V": 123.1, "PW6B95-D3(BJ)": 114.3, "PBE0-D3(BJ)": 105.0, "r²SCAN-D4": 108.8}, {"member": "RhCl(PF3)2 + SiHCl3 → Rh(SiCl3)(PF3)2 + HCl", "note": "Its own record has doubts.", "ωB97M-V": -6.8, "PW6B95-D3(BJ)": -9.6, "PBE0-D3(BJ)": -20.0, "r²SCAN-D4": -21.9}, {"member": "RhCl3 + SiHCl3 → Rh(SiCl3)Cl2 + HCl", "note": "Its own record has doubts.", "ωB97M-V": -57.2, "PW6B95-D3(BJ)": -58.4, "PBE0-D3(BJ)": -69.1, "r²SCAN-D4": -78.5}, {"member": "RuCl4 + SiHCl3 → Ru(SiCl3)Cl3 + HCl", "note": "Its own record has doubts.", "ωB97M-V": 104.5, "PW6B95-D3(BJ)": 94.3, "PBE0-D3(BJ)": 88.4, "r²SCAN-D4": 78.1}, {"member": "SiCl4 + SiHCl3 → Si2Cl6 + HCl", "ωB97M-V": 299.2, "PW6B95-D3(BJ)": 279.5, "PBE0-D3(BJ)": 265.5, "r²SCAN-D4": 269.2}, {"member": "SiH2Cl2 + SiHCl3 → SiH2ClSiCl3 + HCl", "ωB97M-V": 262.6, "PW6B95-D3(BJ)": 244.3, "PBE0-D3(BJ)": 230.0, "r²SCAN-D4": 232.9}, {"member": "SiHCl3 + SiHCl3 → SiHCl2SiCl3 + HCl", "ωB97M-V": 280.7, "PW6B95-D3(BJ)": 261.8, "PBE0-D3(BJ)": 247.7, "r²SCAN-D4": 250.9}, {"member": "SnCl2 + SiHCl3 → Sn(SiCl3)Cl + HCl", "ωB97M-V": 141.5, "PW6B95-D3(BJ)": 126.6, "PBE0-D3(BJ)": 111.3, "r²SCAN-D4": 113.0}, {"member": "SnCl4 + SiHCl3 → Sn(SiCl3)Cl3 + HCl", "ωB97M-V": 226.8, "PW6B95-D3(BJ)": 207.6, "PBE0-D3(BJ)": 193.3, "r²SCAN-D4": 191.7}, {"member": "TaCl5 + SiHCl3 → Ta(SiCl3)Cl4 + HCl", "note": "Its own record has doubts.", "ωB97M-V": 151.5, "PW6B95-D3(BJ)": 133.6, "PBE0-D3(BJ)": 128.6, "r²SCAN-D4": 139.4}, {"member": "Ti(CH3)Cl3 + SiHCl3 → Ti(SiCl3)(CH3)Cl2 + HCl", "ωB97M-V": 196.8, "PW6B95-D3(BJ)": 183.9, "PBE0-D3(BJ)": 170.9, "r²SCAN-D4": 181.6}, {"member": "TiCl4 + SiHCl3 → Ti(SiCl3)Cl3 + HCl", "ωB97M-V": 204.5, "PW6B95-D3(BJ)": 190.9, "PBE0-D3(BJ)": 178.0, "r²SCAN-D4": 188.1}, {"member": "VCl4 + SiHCl3 → V(SiCl3)Cl3 + HCl", "note": "Its own record has doubts.", "ωB97M-V": 175.6, "PW6B95-D3(BJ)": 166.2, "PBE0-D3(BJ)": 157.1, "r²SCAN-D4": 169.5}, {"member": "VOCl3 + SiHCl3 → VO(SiCl3)Cl2 + HCl", "note": "Its own record has doubts.", "ωB97M-V": 170.7, "PW6B95-D3(BJ)": 162.9, "PBE0-D3(BJ)": 152.6, "r²SCAN-D4": 163.6}, {"member": "WCl5 + SiHCl3 → W(SiCl3)Cl4 + HCl", "note": "Its own record has doubts.", "ωB97M-V": 135.4, "PW6B95-D3(BJ)": 121.2, "PBE0-D3(BJ)": 110.4, "r²SCAN-D4": 113.7}, {"member": "WO2Cl2 + SiHCl3 → WO2(SiCl3)Cl + HCl", "ωB97M-V": 186.6, "PW6B95-D3(BJ)": 175.9, "PBE0-D3(BJ)": 162.7, "r²SCAN-D4": 168.8}, {"member": "WOCl4 + SiHCl3 → WO(SiCl3)Cl3 + HCl", "ωB97M-V": 157.9, "PW6B95-D3(BJ)": 144.3, "PBE0-D3(BJ)": 136.1, "r²SCAN-D4": 143.3}, {"member": "ZnCl2 + SiHCl3 → Zn(SiCl3)Cl + HCl", "ωB97M-V": 181.8, "PW6B95-D3(BJ)": 175.4, "PBE0-D3(BJ)": 170.3, "r²SCAN-D4": 176.2}, {"member": "ZrCl4 + SiHCl3 → Zr(SiCl3)Cl3 + HCl", "note": "Its own record has doubts.", "ωB97M-V": 195.3, "PW6B95-D3(BJ)": 180.1, "PBE0-D3(BJ)": 174.1, "r²SCAN-D4": 181.5}], "agreement": {"margin": 4.0, "all methods": {"on_each_member's_sign": {"agree": 39, "disagree": 0}, "on_each_pair's_order": {"agree": 671, "disagree": 19, "too_close_to_tell": 51}}, "PW6B95-D3(BJ) against ωB97M-V": {"on_each_member's_sign": {"agree": 39, "disagree": 0}, "on_each_pair's_order": {"agree": 696, "disagree": 3, "too_close_to_tell": 42}, "mean_difference": -11.2, "mean_absolute_difference_as_percent_of_the_mean_size": 7.7, "mean_absolute_difference_in_changes_between_members_as_percent_of_their_mean_size": 8.5}, "PBE0-D3(BJ) against ωB97M-V": {"on_each_member's_sign": {"agree": 39, "disagree": 0}, "on_each_pair's_order": {"agree": 688, "disagree": 8, "too_close_to_tell": 45}, "mean_difference": -22.1, "mean_absolute_difference_as_percent_of_the_mean_size": 14.2, "mean_absolute_difference_in_changes_between_members_as_percent_of_their_mean_size": 10.8}, "r²SCAN-D4 against ωB97M-V": {"on_each_member's_sign": {"agree": 39, "disagree": 0}, "on_each_pair's_order": {"agree": 684, "disagree": 12, "too_close_to_tell": 45}, "mean_difference": -20.3, "mean_absolute_difference_as_percent_of_the_mean_size": 13.1, "mean_absolute_difference_in_changes_between_members_as_percent_of_their_mean_size": 14.7}}}]}